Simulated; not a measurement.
{"series": "Br adsorbed at steps", "what_changes": "the surface and its step", "about": "These values are gathered from the members' own records, and the series may have further members that aren't given here. A pair of members is compared in the methods that have both. The methods disagree on it if two put it in opposite orders, each by more than any stated margin, and it's otherwise too close to tell if one is within that margin. Signs are counted likewise. A percentage is null where the mean size is within the margin. Agreement between methods doesn't show that they're right.", "quantities": [{"quantity": "the binding to the step, in eV", "methods_and_checks": [{"for": ["the A step (close-packed, with a square microfacet) on Cu(111)", "the A step (close-packed, with a square microfacet) on Ru(0001)", "the B step (close-packed, with a triangular microfacet) on Cu(111)", "the B step (close-packed, with a triangular microfacet) on Ru(0001)", "the step along [1-11] on Mo(110)"], "about": "Single points in VASP on PBEsol's structures, each stretched to the method's own bulk lattice, at 0 K and with no reconstruction. The method missed our check of whether guests gather at steps: r²SCAN+rVV10 matched 27 of 29 observations on our usual k-mesh, but so does always guessing steps. The cell's size is the largest numerical error that we found. In PBEsol tests of guests on Cu, Mo and Ru, terraces about 1.5 times as wide moved the binding by 0.01 to 0.12 eV, which is 5 to 40% of those over 0.1 eV."}, {"for": ["the step along [011] on Cu(100)"], "about": "Single points in VASP on PBEsol's structures, each stretched to the method's own bulk lattice, at 0 K and with no reconstruction. The k-mesh is about 1.4 times as dense each way as our usual one. The method missed our check of whether guests gather at steps: r²SCAN+rVV10 matched 27 of 29 observations on our usual k-mesh, but so does always guessing steps. The cell's size is the largest numerical error that we found. In PBEsol tests of guests on Cu, Mo and Ru, terraces about 1.5 times as wide moved the binding by 0.01 to 0.12 eV, which is 5 to 40% of those over 0.1 eV."}], "members": [{"member": "the A step (close-packed, with a square microfacet) on Cu(111)", "r²SCAN+rVV10": 0.26, "PBEsol": 0.27, "RPBE": 0.33}, {"member": "the A step (close-packed, with a square microfacet) on Ru(0001)", "r²SCAN+rVV10": 0.2, "PBEsol": 0.16, "RPBE": 0.29}, {"member": "the B step (close-packed, with a triangular microfacet) on Cu(111)", "RPBE": 0.3}, {"member": "the B step (close-packed, with a triangular microfacet) on Ru(0001)", "r²SCAN+rVV10": 0.2, "PBEsol": 0.22, "RPBE": 0.23}, {"member": "the step along [011] on Cu(100)", "r²SCAN+rVV10": 0.03, "PBEsol": 0.05, "RPBE": 0.18}, {"member": "the step along [1-11] on Mo(110)", "r²SCAN+rVV10": 0.29, "PBEsol": 0.21, "RPBE": 0.36}]}]}